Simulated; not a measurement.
{"property": "how strain changes a point defect's energies", "host": "α-quartz", "formula": "SiO2", "defect": "As on a site of Si paired with C on a site of O", "symbol": "As_Si–C_O", "method": "Plane-wave PAW DFT, in a supercell of 144 sites with one k-point away from Γ, Gaussian smearing of 0.01 eV and no symmetry, at 0 K and without vibrations, dispersion or spin–orbit coupling. Each charge starts from its own lowest site, structure and spin, which a search of many sites, rebonded shapes and random moves had found in r²SCAN and HSE06, without strain and with an older build. HSE06 relaxed the atoms to 0.005 eV/Å without strain, and to 0.01 at each strain of the series. DD-r²SCAN and r²SCAN each moved the atoms again, without strain. Each method has its own lattice and elastic constants, and its cutoff's middle is 510 eV in HSE06, 570 eV in DD-r²SCAN and 570 eV in r²SCAN. DD-r²SCAN is a dielectric-dependent global hybrid on r²SCAN, whose 41.7% of exact exchange is the inverse of r²SCAN's optical permittivity. G₀W₀ gives only the slope of the host's gap, on r²SCAN's orbitals and lattice and among 4×4×2 k-points, and warned that its gap or screening isn't converged. Each relaxed cell was searched for lower electronic states, with an open shell's net spin held. A strained one starts from the unstrained structure and magnetic order, so another form may come lower under strain. Dipoles come from the stress less the perfect supercell's, averaged over the defect's own symmetry. Charged formation energies have Kumagai and Oba's correction, with r²SCAN's static permittivity and its slope in the strain. Their dipoles take the band edge's own slope, in place of the program's estimated offset.", "known_error": "Against measurements, and as a share of their mean size, HSE06 missed the volumes of 12 dopants in Si, Ge, GaAs and diamond by 20% on average, the pressure shifts of 16 levels in Si, Ge, GaAs and InP by 19%, and the traceless dipoles of 6 defects in Si and diamond by 26%, with every clear sign right. Most of those levels' shifts are largely the band's own. No other host was checked, and so no oxide or nitride.", "definitions": "Strain and stress are positive in tension. The conventional cell's a lies along x and its b in the plane of x and y, and tensors are listed as xx, yy, zz, yz, xz and xy. The elastic dipole is minus the formation energy's slope in the strain, with the atoms' chemical potentials fixed. The relaxation volume is that energy's slope in the pressure, where 1 Å³ is 6.24 meV/GPa. It's the crystal's change of volume at a fixed number of sites. An atom's listed neighbours are only its nearest, and may leave out bonds that are over about a tenth longer. A charged defect's values depend on where its electrons go, and have the Fermi level tied to the valence band's top unless they name the conduction band. Where a strain splits either edge, dipoles and slopes take its mean, while the series takes the highest valence state and the lowest conduction one. Under biaxial strain the crystal is a film on the named plane with a free face, and under uniaxial stress a bar along the named direction with free sides, both by linear elasticity. Slopes are for the printed orientation under each equivalent plane or direction. The series takes at each sign the one that lowers the energy most, as if the defect could turn. Each charge is oriented and turned by itself, so the difference of two charges' printed slopes needn't be a level's. The values hold only for the printed form and its copies under the host's symmetry. Any form on an unlike site or along an unlike bond wasn't strained, though it can lie close in energy and have slopes of the other sign.", "notes": ["In this host relaxation volumes, and the slopes that follow from them, can depend on the supercell's size. In r²SCAN a larger supercell changed 5 of 14 tested states' relaxation volumes in this host by 12 to 26%.", "A charged state's volume from the pressure series' energies is rough in this host. A level that involves a strongly relaxed state can depend on the cell. ", "By the search it can also take the charge -3, +1, +2 and +4, at which it wasn't strained.", "All the methods share a supercell and k-point that needn't have the host's symmetry. Where an unpaired electron has nearly equal orbitals to choose from, that can pick one or turn the dipole."], "host_crystal": {"space_group": "P3_221", "a_b_c_Å": {"HSE06": [4.982, 4.982, 5.467], "DD-r²SCAN": [4.904, 4.904, 5.392], "r²SCAN": [4.919, 4.919, 5.416]}, "volume_per_atom_Å3": {"HSE06": 13.06, "DD-r²SCAN": 12.48, "r²SCAN": 12.61}, "bulk_modulus_GPa": {"HSE06": 32, "DD-r²SCAN": 36, "r²SCAN": 38}, "elastic_constants_in_HSE06_GPa": {"C11": 87, "C12": -3, "C13": 7, "C14": 20, "C24": -20, "C33": 94, "C44": 55, "C56": 20, "C66": 45}, "band_gap_eV": {"HSE06": 7.7, "DD-r²SCAN": 10.63, "r²SCAN": 6.61}, "gap_under_pressure_meV_per_GPa": {"HSE06": 105.0, "DD-r²SCAN": 129.0, "r²SCAN": 93.1, "G₀W₀": 77.2}, "dipole_to_add_per_unit_charge_for_the_conduction_band_in_HSE06_eV": [3.5, 3.5, 3.0, 0.0, 0.0, 0.0]}, "states": [{"charge": 0, "net_spin_μB": 1, "structure_in_HSE06": {"point_group_within_0.04_Å": "1", "in_words": "One As lies between the sites, with 2 O at 1.78 to 1.80 Å and 1 C at 1.91 Å. One C lies between the sites, with 1 O at 1.35 Å, 1 Si at 1.86 Å and 1 As at 1.91 Å. A site of Si, which in the perfect crystal has 4 neighbours at a mean 1.61 Å, is empty, with 3 O at 1.67 to 1.75 Å from its middle. A site of O, which in the perfect crystal has 2 neighbours at a mean 1.61 Å, is empty, with 1 Si at 1.72 Å from its middle. The host's other largest moves are O by 0.63 Å, O by 0.47 Å, O by 0.35 Å and Si by 0.34 Å. The largest moments, in μB, are 0.58 on C and 0.14 on O.", "nearest_atoms_Å": ["C -0.65 0.53 -0.02", "As 0.72 -0.79 -0.03", "O -0.43 1.63 -0.78", "Si -2.04 0.41 1.21", "O 2.08 0.33 0.33", "O 0.91 -0.76 -1.81", "O -3.33 0.90 0.39", "O 0.20 2.97 -3.09"]}, "Bader_charges_and_volumes_in_HSE06": "As +1.60 e and 17.2 Å³; C -0.46 e and 14.2 Å³; the perfect host's O -1.68 e and 18.2 Å³; the perfect host's Si +3.35 e and 2.7 Å³", "elastic_dipole_eV": {"HSE06": [12.3, 1.7, -0.3, 5.7, 2.0, -4.7], "DD-r²SCAN": [14.0, 2.9, 0.7, 6.2, 1.8, -4.0], "r²SCAN": [14.0, 3.5, 1.2, 6.2, 1.9, -3.6]}, "relaxation_volume_Å3": {"HSE06": 24.4, "DD-r²SCAN": 27.9, "r²SCAN": 28.0}, "slopes_of_the_formation_energy": {"meV_per_%_of_biaxial_strain": {"(0 0 1)": {"HSE06": -140, "DD-r²SCAN": -168, "r²SCAN": -172}}, "meV_per_%_of_strain_under_uniaxial_stress": {"[1 0 0]": {"HSE06": -101, "DD-r²SCAN": -110, "r²SCAN": -111}, "[1 1 0]": {"HSE06": -1, "DD-r²SCAN": -6, "r²SCAN": -10}, "[0 1 0]": {"HSE06": -99, "DD-r²SCAN": -99, "r²SCAN": -94}}}}, {"charge": -1, "net_spin_μB": 0, "structure_in_HSE06": {"point_group_within_0.1_Å": "1", "in_words": "One As lies between the sites, with 1 C at 1.80 Å and 2 O at 1.84 to 1.87 Å. One C lies between the sites, with 1 O at 1.43 Å, 1 Si at 1.79 Å and 1 As at 1.80 Å. A site of Si, which in the perfect crystal has 4 neighbours at a mean 1.61 Å, is empty, with 3 O at 1.73 to 1.82 Å from its middle. A site of O, which in the perfect crystal has 2 neighbours at a mean 1.61 Å, is empty, with 1 Si at 1.68 Å from its middle. The host's other largest moves are O by 0.71 Å, O by 0.58 Å, O by 0.39 Å and Si by 0.34 Å.", "nearest_atoms_Å": ["C -0.66 0.53 -0.03", "As 0.63 -0.73 -0.04", "O -0.43 1.76 -0.72", "Si -1.94 0.38 1.21", "O 2.19 0.27 0.23", "O 0.98 -0.71 -1.85", "O -3.36 0.84 0.55"]}, "Bader_charges_and_volumes_in_HSE06": "As +1.46 e and 18.3 Å³; C -1.00 e and 16.3 Å³", "elastic_dipole_eV": {"HSE06": [14.5, 3.7, -0.3, 4.4, 0.8, -5.6], "DD-r²SCAN": [16.3, 5.2, 0.7, 5.0, 0.3, -5.0], "r²SCAN": [16.2, 5.5, 1.1, 5.1, 0.4, -4.4]}, "relaxation_volume_Å3": {"HSE06": 32.1, "DD-r²SCAN": 35.1, "r²SCAN": 34.3}, "relaxation_volume_with_the_Fermi_level_at_the_conduction_band_Å3": {"HSE06": 15.3, "DD-r²SCAN": 14.4, "r²SCAN": 19.4}, "slopes_of_the_formation_energy": {"meV_per_%_of_biaxial_strain": {"(0 0 1)": {"HSE06": -182, "DD-r²SCAN": -213, "r²SCAN": -214}}, "meV_per_%_of_strain_under_uniaxial_stress": {"[1 0 0]": {"HSE06": -127, "DD-r²SCAN": -134, "r²SCAN": -133}, "[1 1 0]": {"HSE06": -14, "DD-r²SCAN": -19, "r²SCAN": -22}, "[0 1 0]": {"HSE06": -121, "DD-r²SCAN": -120, "r²SCAN": -113}}}}], "levels": [{"transition": "(0/-1)", "above_the_valence_band_eV": {"HSE06": 5.2, "DD-r²SCAN": 7.13, "r²SCAN": 4.39}, "growth_of_its_distance_from_the_valence_band_meV_per_GPa": {"HSE06": 48, "DD-r²SCAN": 45, "r²SCAN": 39}, "growth_of_its_distance_from_the_conduction_band_meV_per_GPa": {"HSE06": 57, "DD-r²SCAN": 84, "r²SCAN": 54}}], "agreement_of_the_methods": "Each of the defect's volumes and slopes has 3 methods. Of the 13 that aren't close to zero, they agree on every sign, and their range is a median 15% of the largest size. They agree on the order of the charges' volumes.", "series_in_HSE06": {"hydrostatic_pressure": {"volume_change_%": [-1.5, 0.0, 1.5], "pressure_GPa": [0.52, 0.0, -0.45], "band_gap_eV": [7.754, 7.702, 7.649], "charge_0": {"change_in_formation_energy_meV": [77, 0, -68], "mean_distance_from_As_to_its_2_nearest_O_Å": [1.79, 1.79, 1.79], "mean_distance_from_C_to_its_1_nearest_O_Å": [1.349, 1.35, 1.351]}, "charge_-1": {"change_in_formation_energy_meV": [100, 0, -95], "mean_distance_from_As_to_its_1_nearest_C_Å": [1.791, 1.796, 1.802], "mean_distance_from_C_to_its_1_nearest_O_Å": [1.423, 1.426, 1.428]}, "(0/-1)_above_the_valence_band_eV": [5.22, 5.197, 5.17]}, "biaxial_strain_on_(0 0 1)": {"strain_%": [-2.0, -1.0, 0.0, 1.0, 2.0], "stress_GPa": [-1.82, -0.88, 0.0, 0.78, 1.53], "volume_change_per_unit_strain": 1.85, "band_gap_eV": [7.834, 7.768, 7.702, 7.633, 7.55], "rise_of_the_valence_top_beyond_its_mean_slope_meV": [-1, -1, 0, 4, 21], "charge_0": {"change_in_formation_energy_meV": [305, 146, 0, -132, -246], "mean_distance_from_As_to_its_2_nearest_O_Å": [1.791, 1.791, 1.79, 1.79, 1.79], "mean_distance_from_C_to_its_1_nearest_O_Å": [1.348, 1.349, 1.35, 1.351, 1.352]}, "charge_-1": {"change_in_formation_energy_meV": [389, 188, 0, -179, -354], "mean_distance_from_As_to_its_1_nearest_C_Å": [1.783, 1.789, 1.796, 1.803, 1.811], "mean_distance_from_C_to_its_1_nearest_O_Å": [1.421, 1.423, 1.426, 1.428, 1.432]}, "(0/-1)_above_the_valence_band_eV": [5.282, 5.239, 5.197, 5.151, 5.089]}, "uniaxial_stress_along_[1 0 0]_unless_another_is_named": {"strain_%": [-1.0, 0.0, 1.0], "stress_GPa": [-0.8, 0.0, 0.8], "volume_change_per_unit_strain": 0.89, "band_gap_eV": [7.733, 7.702, 7.657], "rise_of_the_valence_top_beyond_its_mean_slope_meV": [0, 0, 13], "charge_0": {"direction": ["[1 1 0]", null, "[1 0 0]"], "change_in_formation_energy_meV": [7, 0, -99], "mean_distance_from_As_to_its_2_nearest_O_Å": [1.79, 1.79, 1.791], "mean_distance_from_C_to_its_1_nearest_O_Å": [1.349, 1.35, 1.35]}, "charge_-1": {"direction": ["[1 1 0]", null, "[1 0 0]"], "change_in_formation_energy_meV": [21, 0, -138], "mean_distance_from_As_to_its_1_nearest_C_Å": [1.794, 1.796, 1.8], "mean_distance_from_C_to_its_1_nearest_O_Å": [1.424, 1.426, 1.427]}, "(0/-1)_above_the_valence_band_eV": [5.212, 5.197, 5.159]}}, "run_times": ["HSE06 relaxation and search for lower states of the perfect supercell, in the DFT code (144 atoms): 24 s on one H200.", "HSE06 relaxation and search for lower states, in the DFT code, 2 runs (144 atoms): 25 to 27 s each on one H100.", "HSE06 relaxations and searches for lower states under strain of the perfect supercell, in the DFT code, 2 runs (144 atoms): 36 to 37 s each on one H100.", "HSE06 relaxations and searches for lower states under strain of the perfect supercell, in the DFT code, 2 runs (144 atoms): 39 to 68 s each on one H200.", "HSE06 relaxations and searches for lower states under strain, in the DFT code, 2 runs (144 atoms): 138 to 145 s each on one H100.", "DD-r²SCAN relaxation and search for lower states of the perfect supercell, in the DFT code (144 atoms): 47 s on one H200.", "DD-r²SCAN relaxation and search for lower states, in the DFT code, 2 runs (144 atoms): 37 to 38 s each on one H100.", "r²SCAN relaxation and search for lower states of the perfect supercell, in the DFT code (144 atoms): 97 s on 8 vCPUs (AMD EPYC).", "r²SCAN relaxation and search for lower states, in the DFT code, 2 runs (144 atoms): 203 to 206 s each on 8 vCPUs (AMD EPYC, AMD EPYC 9755)."]}